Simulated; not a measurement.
{"property": "ideal compressive strength", "host": "TiAl", "host_structure": "L1₀", "load": "compression along [1 0 0]", "series": ["Ideal strengths of L1₀ TiAl", "The ideal strength of L1₀ crystals in compression along [1 0 0]"], "definition": "The crystal is shortened along [1 0 0], which is z, with its atoms and the other five stresses relaxed. The stress and strain along z count as positive in compression. The x axis is along [0 1 0]. The ideal strength is the first peak of the true stress against the engineering strain, along a path that keeps the cell's periodicity and the symmetry that the load leaves. It is an upper bound for a crystal with no defects, and real ones usually fail far below it.", "method": "r²SCAN, PBEsol and RPBE each relaxed the crystal and followed its own path, in VASP 6.6.1 (a patched build), in a cell of 2 atoms with 4,500 k-points and Methfessel–Paxton smearing of 0.2 eV. All values are from plane waves to 600 eV and the PAW datasets Ti_sv_GW and Al. Stresses were corrected for the basis's Pulay stress. An optimiser of ours relaxed whatever the load's symmetry leaves free, until what was left should change the stress by about 1% or 0.02 GPa, though a point, even the peak, can be some 6% high where the crystal is about to give way. The highest point was then nudged, within that symmetry, and relaxed again more tightly. A fall of under 2% or 0.12 GPa isn't counted as a peak. The peak is the highest calculated point, so its strain can be off by half a step, and its stress can be about 2% low. The runs had no spin. r²SCAN's path was tested near its highest stress, and further back if it was unstable there. The test took the phonons by finite displacements (Phonopy), at the 16 wavevectors of a supercell of 32 atoms with 128 k-points, and long waves in every direction from the elastic constants under that stress. It misses instabilities at other wavevectors, and any that has healed by that strain. Wavevectors are in the conventional cell's reciprocal vectors. There is no spin–orbit coupling, zero-point motion or temperature.", "known_errors": "Values of this sort haven't been checked against measurements. In a sample of cases, a finer k-mesh with less smearing moved most peaks by under 1%, but several metals' by up to 7%. Where a curve pauses, the mesh can also decide whether that pause counts as the first peak, and so change the value severalfold. Single points in a second code, our DFT code, on the same structures gave most peak stresses within 2%, and all over 1 GPa within 6%. A metal's first slope is less certain than its peak. ", "doubts": ["Some of these results are doubtful; see the notes after them."], "peak_stress_GPa": {"r2SCAN": 11.1, "PBEsol": 10.1, "RPBE": 9.74}, "agreement": "The methods span 1.36 GPa, or 13% of their mean size.", "strain_at_the_peak_percent": {"r2SCAN": 14.0, "PBEsol": 14.0, "RPBE": 14.0}, "how_the_path_ends": {"r2SCAN, PBEsol and RPBE": "The stress passes through a smooth peak."}, "earlier_instability": "In r²SCAN no tested phonon or long wave is clearly unstable at a strain of 12.0%, where the stress is 96% of its highest.", "peak_stress_over_modulus_under_this_load_r2SCAN": 0.084, "unstrained_crystal": {"space_group": "P4/mmm (123)", "conventional_cell_to_which_the_indices_refer": {"r2SCAN": {"a_ang": 3.975, "c_ang": 4.062}, "PBEsol": {"a_ang": 3.955, "c_ang": 4.04}, "RPBE": {"a_ang": 4.024, "c_ang": 4.104}}, "modulus_under_this_load_from_the_elastic_constants_r2SCAN_GPa": 132, "the_same_from_a_parabola_through_the_path's_first_three_points_r2SCAN_GPa": 132, "structure_r2SCAN": {"cell_ang": [[-1.988, 0.0, 1.988], [1.988, 0.0, 1.988], [0.0, 4.062, 0.0]], "atoms_ang": ["Ti 0.000 0.000 0.000", "Al 0.000 2.031 1.988"]}}, "path_r2SCAN": {"columns": ["strain_percent", "stress_GPa", "energy_meV_per_atom", "volume_change_percent", "strain_along_x_percent", "strain_along_y_percent", "the_Ti–Al_bond_that_stretches_most_ang"], "rows": ["0.0 | 0.0 | 0.0 | 0.0 | 0.0 | 0.0 | 2.842", "0.8 | 1.01 | 0.4 | -0.3 | 0.3 | 0.3 | 2.849", "2.0 | 2.35 | 2.5 | -0.6 | 0.7 | 0.7 | 2.861", "4.0 | 4.17 | 9.1 | -1.1 | 1.4 | 1.6 | 2.884", "6.0 | 6.06 | 19.7 | -1.6 | 2.1 | 2.5 | 2.907", "8.0 | 7.94 | 34.5 | -2.1 | 2.9 | 3.4 | 2.932", "10.0 | 9.48 | 53.4 | -2.4 | 3.7 | 4.5 | 2.959", "12.0 | 10.6 | 75.5 | -2.7 | 4.6 | 5.7 | 2.989", "14.0 | 11.1 | 100.0 | -2.8 | 5.5 | 7.2 | 3.022", "16.0 | 10.7 | 125.2 | -2.7 | 6.6 | 8.7 | 3.06"]}, "tests_of_stability_r2SCAN": {"columns": ["strain_percent", "lowest_phonon", "stiffness_of_the_softest_long_wave_GPa"], "rows": ["12.0 | 3.16 THz at q = (1, 0, 0.5) | 22.2"]}, "path_PBEsol_strain_percent_and_stress_GPa": "0.0 0.0; 0.8 0.82; 2.0 1.85; 4.0 3.56; 6.0 5.36; 8.0 7.21; 10.0 8.65; 12.0 9.69; 14.0 10.1; 16.0 9.94; 18.0 8.16", "path_RPBE_strain_percent_and_stress_GPa": "0.0 0.0; 0.8 0.87; 2.0 1.98; 4.0 3.58; 6.0 5.28; 8.0 6.97; 10.0 8.34; 12.0 9.37; 14.0 9.74; 16.0 9.45", "at_the_highest_stress_r2SCAN": {"space_group": "Cmmm (65)", "stresses_xx_yy_zz_yz_xz_xy_GPa_tension_positive": [0.0, 0.0, -11.1, 0.0, 0.0, 0.0], "bonds_in_the_cell_with_their_lengths_unstrained_and_here_ang": ["4 Ti–Al: 2.84 to 3.02", "4 Ti–Al: 2.84 to 2.77", "2 Ti–Ti: 2.81 to 2.71", "2 Al–Al: 2.81 to 2.71"], "structure": {"cell_ang": [[-2.097, 0.0, 1.709], [2.097, 0.0, 1.709], [0.0, 4.353, 0.0]], "atoms_ang": ["Ti 0.000 0.000 0.000", "Al 0.000 2.176 1.709"]}}, "notes_on_the_results": {"doubts": ["At the highest stress, r²SCAN has a state with moments of up to 0.56 μB that is 3.4 meV an atom lower. On the same structure its stress is about 9.28 GPa, against 11.1 without spin."]}, "run_times": ["r²SCAN relaxation of the crystal, in VASP (2 atoms): 382 s on 16 vCPUs (AMD EPYC).", "r²SCAN relaxations along the path, in VASP (2 atoms): 900 s on 16 vCPUs (AMD EPYC).", "r²SCAN single point at the peak, and a trial of moments, in VASP (2 atoms): 214 s on 16 vCPUs (AMD EPYC).", "r²SCAN phonons and stiffness of the unstrained crystal, in VASP (32 atoms): 2,165 s on 32 vCPUs (AMD EPYC).", "r²SCAN phonons and stiffness of the strained crystal, in VASP (32 atoms): 3,117 s on 32 vCPUs (AMD EPYC).", "PBEsol relaxation of the crystal, in VASP (2 atoms): 45 s on 16 vCPUs (AMD EPYC).", "PBEsol relaxations along the path, in VASP (2 atoms): 334 s on 16 vCPUs (Intel Xeon).", "RPBE relaxation of the crystal, in VASP (2 atoms): 51 s on 16 vCPUs (AMD EPYC).", "RPBE relaxations along the path, in VASP (2 atoms): 328 s on 16 vCPUs (Intel Xeon)."]}